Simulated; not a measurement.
{"subject": "Diffusion of Be along the coincidence interface of Rh(111) with Al-terminated α-Al2O3(0001)", "series": ["Solutes and the host's own atoms diffusing along the coincidence interface of Rh(111) with Al-terminated α-Al2O3(0001), in which the moving element changes", "Diffusion of Be along interfaces of Rh (fcc), in which the liner or cap changes"], "method": "Plane-wave PAW r²SCAN, at a cutoff of 540 eV, with no spin–orbit coupling, zero-point energy, tunnelling or entropy. The periodic cell has 164 sites and one defect, 9.3 Å from its images. Its size is fixed, as are the atoms at its second interface, 15.2 Å away through the Rh and 9.7 Å on the other side. The perfect crystal's cell has 108 sites, and meshes that are about as dense. A learned potential proposed the defect's forms and the hops between them, some of several atoms at once, from 4.5 Å into the Rh, where heights are negative, to 1.0 Å beyond the interface. The guest wasn't tried on the sites of the Al2O3 or inside that, where it may lie lower. An optimiser of ours then relaxed on r²SCAN's forces the forms that might be lowest, and the forms and saddles of the lowest routes, aiming at 0.03 eV/Å, on 6 k-points and with a Gaussian smearing of 0.25 eV. Those runs had no spin. It passed by those of the host's hops that the potential, corrected by the case's DFT results, put about 0.3 eV or more under their route's top. Hops in which atoms pass from site to site in a ring round the cell were left out. Each relaxed hop was traced from end to end, in steps that move no atom by more than about 1 Å, so a short one may have no points but its ends and its top. No frequencies were calculated. Each energy is a single point on 33 k-points, with a search for lower electronic states, extrapolated from a smearing of 0.15 eV. There the program solves a few k-points and interpolates to the rest, and the search's trials take a coarser mesh. The other methods are such single points on r²SCAN's deciding structures, on 33 k-points, scaled to their own volume of Rh: PBEsol (510 eV, lengths × 0.9943) and RPBE (510 eV, lengths × 1.0142). Lengths, charges and moments are r²SCAN's. A route is a chain of hops that carries Be on without end, at least partly along the named direction, and its migration barrier is its highest point over that defect's lowest form. A guest and its vacancy or extra atom travel together, within about half the cell's width, so routes on which they part are left out. Each activation energy counts from the lowest state in its own cell, so where the interface binds the mover it can have a higher one than the crystal and still carry more. An activation energy adds the cost of forming that defect from the lowest state of Be in the same cell, with the host's atoms taken from or given to the perfect crystal.", "known_errors": "In random cases without a gap, a second search, twice as hard and on another potential, changed the easiest direction's value by 0.03 eV on average (2% of the mean value), and by over 0.1 eV in 4 of 32, and the other direction's by 0.02 eV on average (1% of the mean value), and by over 0.1 eV in 3 of 32. In tests, mostly of metals' grain boundaries, a new search in a cell of about twice the area changed the easiest direction's value by 0.15 eV on average (8% of the mean value), and by over 0.1 eV in 7 of 12, and the other direction's by 0.13 eV on average (6% of the mean value), and by over 0.1 eV in 3 of 11. One ordered boundary or interface at 0 K isn't a real one, which is more disordered and has many routes.", "lab_check": "This sort missed its lab check, of activation energies along wires' interfaces. Differences between liners or caps were off by 0.39 eV, or 128% of their measured size. Real liners and caps are often amorphous, and ours are crystals.", "clean_interface": {"method": "r²SCAN", "surface_cells_of_wire_and_partner": [3, 1], "angle_between_their_shortest_lattice_vectors_deg": 30.0, "wire_strain_percent": 0, "partner_principal_strains_percent": [-2.2, -2.2], "wire_thickness_A": 15.2, "partner_thickness_A": 9.7, "wire_atoms_in_a_full_layer": 12, "wire_atoms_added_at_the_interface": 0, "wires_outer_layers": [{"atoms": 12, "spacing_from_the_partners_first_layer_A": 1.94}], "pairs_across_the_interface": {"Rh-Al": {"shortest_A": 2.54, "within_3.16_A": {"pairs_per_nm2": 16.0, "mean_A": 2.54}}, "Rh-O": {"shortest_A": 2.33, "within_2.5_A": {"pairs_per_nm2": 16.0, "mean_A": 2.33}}}, "work_of_separation_J_m2": 1.43, "work_of_parting_one_layer_within_the_wire_J_m2": 4.7, "found_by": "learned potentials' searches over translations and the number of the wire's atoms, with the lowest forms relaxed in r²SCAN. The orientation and termination were chosen, and the interface was kept sharp.", "works_between_the_materials": "They're of this form in a slab with the oxide's far face bare, since a second interface raises them."}, "in_the_perfect_crystal": [{"defect": "Be on a site", "searched": {"PET-MAD": {"starts": 5, "forms": 1}, "r²SCAN": {"forms": 1}}, "forms": [{"form": "A", "Be": {"neighbours_A": {"Rh": [2.65, 2.65, 2.65, 2.65, 2.65, 2.65, 2.65, 2.65, 2.65, 2.65, 2.65, 2.65]}, "next_atom_beyond_those_A": 3.79, "Voronoi_volume_A3": 13.1, "from_the_nearest_Rh_site_A": 0.0, "Bader_charge_e": 1.5}, "over_the_lowest_form_eV": {"r²SCAN": 0.0}}], "lowest_form_over_the_lowest_state_of_Be_here_eV": {"r²SCAN": 0.0, "PBEsol": 0.0, "RPBE": 0.0}}, {"defect": "Be in place of Rh, with one Rh vacancy", "searched": {"PET-MAD": {"starts": 20, "forms": 5, "paths": 11}, "r²SCAN": {"forms": 4, "paths": 2}}, "forms": [{"form": "A", "Be": {"neighbours_A": {"Rh": [2.65, 2.65, 2.65, 2.65, 2.65, 2.65, 2.65, 2.65, 2.65, 2.65, 2.65, 2.65]}, "next_atom_beyond_those_A": 3.79, "Voronoi_volume_A3": 13.2, "from_the_nearest_Rh_site_A": 0.0, "Bader_charge_e": 1.5}, "emptiest_Rh_site_before_it_was_emptied": {"neighbours_A": {"Rh": [2.69, 2.69, 2.69, 2.69, 2.69, 2.69, 2.69, 2.69, 2.69, 2.69, 2.69, 2.69]}, "next_atom_beyond_those_A": 3.8, "Voronoi_volume_A3": 13.7}, "nearest_atom_to_that_site_now_A": 2.64, "Be_to_that_A": 7.11, "over_the_lowest_form_eV": {"r²SCAN": 0.0}}, {"form": "B", "Be": {"neighbours_A": {"Rh": [2.63, 2.63, 2.63, 2.63, 2.64, 2.65, 2.65, 2.65, 2.65, 2.66, 2.69, 2.69]}, "next_atom_beyond_those_A": 3.78, "Voronoi_volume_A3": 13.2, "from_the_nearest_Rh_site_A": 0.02, "Bader_charge_e": 1.49}, "emptiest_Rh_site_before_it_was_emptied": {"neighbours_A": {"Rh": [2.69, 2.69, 2.69, 2.69, 2.69, 2.69, 2.69, 2.69, 2.69, 2.69, 2.69, 2.69]}, "next_atom_beyond_those_A": 3.8, "Voronoi_volume_A3": 13.7}, "nearest_atom_to_that_site_now_A": 2.64, "Be_to_that_A": 4.68, "over_the_lowest_form_eV": {"r²SCAN": 0.04}}, {"form": "C", "Be": {"neighbours_A": {"Rh": [2.59, 2.62, 2.62, 2.62, 2.62, 2.63, 2.64, 2.65, 2.65, 2.66, 2.66]}, "next_atom_beyond_those_A": 3.75, "Voronoi_volume_A3": 13.8, "from_the_nearest_Rh_site_A": 0.06, "Bader_charge_e": 1.48}, "emptiest_Rh_site_before_it_was_emptied": {"neighbours_A": {"Rh": [2.69, 2.69, 2.69, 2.69, 2.69, 2.69, 2.69, 2.69, 2.69, 2.69, 2.69, 2.69]}, "next_atom_beyond_those_A": 3.8, "Voronoi_volume_A3": 13.7}, "nearest_atom_to_that_site_now_A": 2.62, "Be_to_that_A": 2.75, "over_the_lowest_form_eV": {"r²SCAN": 0.12}}], "lowest_form_over_the_lowest_state_of_Be_here_eV": {"r²SCAN": 1.79, "PBEsol": 2.04, "RPBE": 1.69}, "main_hops": [{"hop": 1, "between_forms": ["C", "C"], "atoms_that_move_A": [["Be", 2.81]], "Be_at_the_top": {"neighbours_A": {"Rh": [2.3, 2.3, 2.3, 2.3]}, "next_atom_beyond_those_A": 2.93, "Voronoi_volume_A3": 16.0, "Bader_charge_e": 1.59}, "top_over_its_two_ends_eV": {"r²SCAN": [0.33, 0.33]}, "top_over_the_lowest_form_eV": {"r²SCAN": 0.45}}, {"hop": 2, "between_forms": ["C", "C"], "atoms_that_move_A": [["Rh", 2.55]], "Rh_at_the_top": {"neighbours_A": {"Be": [2.23], "Rh": [2.41, 2.52, 2.66, 2.66, 2.77]}, "next_atom_beyond_those_A": 3.12, "Voronoi_volume_A3": 16.9, "Bader_charge_e": -0.34}, "top_over_its_two_ends_eV": {"r²SCAN": [1.09, 1.09]}, "top_over_the_lowest_form_eV": {"r²SCAN": 1.21}}], "lowest_route_in_any_direction": {"hops_in_a_repeat": 4, "repeat_A": 2.69, "highest_hop": 2, "migration_barrier_eV": {"r²SCAN": 1.21, "PBEsol": 1.32, "RPBE": 1.1}}}, {"defect": "Be as an interstitial, or on a site beside an interstitial Rh atom", "searched": {"PET-MAD": {"starts": 39, "forms": 4, "paths": 25}, "r²SCAN": {"forms": 1, "paths": 1}}, "forms": [{"form": "A", "Be": {"neighbours_A": {"Rh": [2.08, 2.08, 2.08, 2.08, 2.08, 2.08]}, "next_atom_beyond_those_A": 3.3, "Voronoi_volume_A3": 8.9, "from_the_nearest_Rh_site_A": 1.9, "Bader_charge_e": 1.55}, "over_the_lowest_form_eV": {"r²SCAN": 0.0}}], "lowest_form_over_the_lowest_state_of_Be_here_eV": {"r²SCAN": 1.32, "PBEsol": 1.51, "RPBE": 1.21}, "main_hops": [{"hop": 1, "between_forms": ["A", "A"], "atoms_that_move_A": [["Be", 2.69]], "Be_at_the_top": {"neighbours_A": {"Rh": [1.86, 1.86]}, "next_atom_beyond_those_A": 2.19, "Voronoi_volume_A3": 9.9, "Bader_charge_e": 1.54}, "top_over_its_two_ends_eV": {"r²SCAN": [2.32, 2.32]}, "top_over_the_lowest_form_eV": {"r²SCAN": 2.32}}], "lowest_route_in_any_direction": {"hops_in_a_repeat": 1, "repeat_A": 2.69, "highest_hop": 1, "migration_barrier_eV": {"r²SCAN": 2.32, "PBEsol": 2.37, "RPBE": 2.13}}}], "at_the_interface": [{"defect": "Be on a site", "searched": {"PET-MAD": {"starts": 20, "forms": 4}, "r²SCAN": {"forms": 4}}, "forms": [{"form": "A", "Be": {"height_A": -3.1, "neighbours_A": {"Rh": [2.55, 2.55, 2.55, 2.64, 2.64, 2.64, 2.65, 2.65, 2.65, 2.68, 2.68, 2.68]}, "next_atom_beyond_those_A": 3.78, "Voronoi_volume_A3": 12.8, "from_the_nearest_Rh_site_A": 0.05, "moment_muB": 0.0}, "over_the_lowest_form_eV": {"r²SCAN": 0.0}}]}, {"defect": "Be in place of Rh, with one Rh vacancy", "not_calculated": "The learned potential put this defect's forms, and any routes that it found, over 1 eV above another's."}, {"defect": "Be as an interstitial, or on a site beside an interstitial Rh atom", "searched": {"PET-MAD": {"starts": 110, "paths": 70}, "r²SCAN": {"paths": 4, "further_tops_looked_at": 1}}, "main_hops": [{"hop": 1, "between_forms": ["D", "E"], "atoms_that_move_A": [["Be", 1.58], ["Al", 1.25]], "Be_at_the_top": {"height_A": 0.54, "neighbours_A": {"O": [1.68, 1.68, 1.7]}, "next_atom_beyond_those_A": 2.12, "Voronoi_volume_A3": 8.0, "moment_muB": 0.0}}], "lowest_route_along_[-101]": {"hops_in_a_repeat": 6, "repeat_A": {"[-101]": 4.03, "[1-21]": 2.33}, "highest_hop": 1}, "lowest_route_along_[1-21]": {"hops_in_a_repeat": 6, "repeat_A": {"[-101]": 4.03, "[1-21]": 2.33}, "highest_hop": 1}}], "no_result": "These searches give no activation energy along the interface, since its energies there include the clean cell's own gain.", "run_times": ["search for forms and paths on the learned potential PET-MAD, 14 runs (107 to 165 atoms): 2 to 937 s each on 8 vCPUs (AMD EPYC, Intel Xeon).", "search for forms and paths on the learned potential PET-MAD, 2 runs (163 to 165 atoms): 1,731 to 4,342 s each on 16 vCPUs (AMD EPYC).", "force constants on the learned potential PET-MAD, from which DFT's optimiser starts, 7 runs (164 to 165 atoms): 46 to 174 s each on 8 vCPUs (AMD EPYC, Intel Xeon).", "r²SCAN relaxations of forms, paths and saddles in the DFT code, 7 runs (164 to 165 atoms): 18 to 74 s each on one H100.", "r²SCAN single point, with a search for lower electronic states, in the DFT code, 15 runs (107 to 165 atoms): 40 to 135 s each on one H100.", "PBEsol stresses of the perfect crystal, for its lattice, in the DFT code (1 atoms): 6 s on 16 vCPUs (AMD EPYC).", "PBEsol single point, with a search for lower electronic states, in the DFT code, 11 runs (107 to 165 atoms): 22 to 41 s each on one H100.", "RPBE stresses of the perfect crystal, for its lattice, in the DFT code (1 atoms): 5 s on 16 vCPUs (AMD EPYC).", "RPBE single point, with a search for lower electronic states, in the DFT code, 11 runs (107 to 165 atoms): 24 to 38 s each on one H100.", "r²SCAN single point, with a search for lower electronic states, in the DFT code, 2 runs (108 to 164 atoms): 37 to 96 s each on one H200.", "PBEsol single point, with a search for lower electronic states, in the DFT code (164 atoms): 34 s on one H200.", "RPBE single point, with a search for lower electronic states, in the DFT code (164 atoms): 40 s on one H200.", "r²SCAN relaxations of forms, paths and saddles in the DFT code, 8 runs (107 to 109 atoms): 289 to 1,043 s each on 8 vCPUs (AMD EPYC 9755)."]}